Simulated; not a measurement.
{"formula": "ScSi4B18C", "space_group": "C2/m", "property": "elastic stiffness", "method": {"name": "r²SCAN, from the stresses under strains of about 1% with the atoms relaxed, at 0 K", "program": "dft", "known_error": "In our tests of r²SCAN on semiconductors and insulators without moments, the bulk modulus was typically 6% from the measured one (167 crystals), and the shear modulus 4%, mostly too high (57)."}, "notes": ["The constants are the independent ones, in Voigt's notation, with x along a and y in the plane of a and b.", "The first three moduli are a polycrystal's, as Hill's means of Reuss's and Voigt's bounds, and they give the sound speeds and the Debye temperature. The hydrostatic bulk modulus is a single crystal's, in the limit of zero pressure. The minimum conductivity is Cahill's estimate of what vibrations alone would carry in the same solid fully disordered, at high temperature, and isn't the crystal's.", "An elastically stable crystal can still have unstable vibrations.", "The remaining notes are on the crystal's structure and ground state.", "In an intermetallic compound, boride, carbide or silicide of a transition metal, the gap in r²SCAN can be too wide as well as too narrow."], "values": {"bulk_modulus_GPa": 184, "shear_modulus_GPa": 154, "young_modulus_GPa": 361, "poisson_ratio": 0.17, "elastically_stable": true, "elastic_constants_GPa": {"C11": 384, "C12": 49.6, "C13": 103, "C22": 417, "C23": 92.7, "C33": 365, "C44": 179, "C55": 180, "C66": 119, "C15": -3.9, "C25": -0.7, "C35": 32.8, "C46": 8.1}, "density_g_per_cm3": 2.63, "hydrostatic_bulk_modulus_GPa": 184, "bulk_modulus_bounds_GPa": [184, 184], "shear_modulus_bounds_GPa": [151, 157], "universal_anisotropy_index": 0.21, "bulk_over_shear_modulus": 1.2, "young_moduli_along_x_y_z_GPa": [352, 392, 315], "linear_compressibilities_along_x_y_z_per_TPa": [1.89, 1.78, 1.78], "longitudinal_sound_speed_km_per_s": 12.2, "transverse_sound_speed_km_per_s": 7.65, "mean_sound_speed_km_per_s": 8.42, "debye_temperature_K": 1180, "minimum_lattice_thermal_conductivity_W_per_m_K": 3.4}, "structure": {"cell": {"a": 12.193, "b": 9.961, "c": 7.83, "beta": 104.95}, "sites": [["Sc", "4e", 0.25, 0.25, 0], ["Si", "4i", 0.0715, 0, 0.9273], ["Si", "4i", 0.2357, 0, 0.1572], ["Si", "8j", 0.0403, 0.1932, 0.7575], ["B", "4i", 0.376, 0, 0.0627], ["B", "4i", 0.4881, 0, 0.7694], ["B", "8j", 0.035, 0.356, 0.9135], ["B", "8j", 0.1101, 0.41, 0.1265], ["B", "8j", 0.118, 0.2045, 0.393], ["B", "8j", 0.142, 0.3705, 0.4881], ["B", "8j", 0.1574, 0.2192, 0.6246], ["B", "8j", 0.1972, 0.3235, 0.3007], ["B", "8j", 0.2117, 0.0851, 0.5219], ["B", "8j", 0.2386, 0.1537, 0.325], ["C", "4i", 0.4482, 0, 0.5509]], "relaxed_in": "r²SCAN", "starting_structure": "a guess, made by putting other elements into another crystal's structure, and relaxing or resizing it with learned potentials"}, "ground_state": {"method": "r²SCAN", "program": "dft", "energy_above_hull_meV_per_atom": 0, "magnetic_order": "none"}, "run_times": {"this_property": ["r²SCAN relaxation in a fixed cell for the elastic constants, 9 runs (48 atoms, 48 k-points): from 17 s (3 steps) to 55 s (5 steps) on 16 vCPUs (AMD EPYC), summing to 4.5 min."]}}